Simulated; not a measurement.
{"formula": "FrYS4", "space_group": "P4/nbm", "property": "Bader charges", "method": {"name": "r²SCAN+rVV10, with Bader's analysis of the density", "program": "our DFT code", "known_error": "In our tests on over 100 crystals, our DFT code's and VASP's mean charges of an element differed by 0.01 e in the median, and by about 0.3 e at most, in perchlorates, where our DFT code's match a calculation with all the electrons."}, "notes": ["A Bader charge is not an oxidation state: in a salt it's usually smaller, and in an alloy it also counts how the atoms share the space.", "Our own script averages the atoms' charges, and gives any maximum of the density on a bond between two like atoms of a non-metal or metalloid to those atoms.", "The values leave out spin–orbit coupling.", "The remaining notes are on the crystal's structure and ground state.", "Nearly all the compounds of Fr from which the hull is built are copies of like elements' compounds, so a missing competing phase is likelier than usual.", "The gap in r²SCAN+rVV10 is typically 20 to 30% too narrow, by our tests."], "structure": {"origin_choice": 2, "cell": {"a": 5.953, "c": 8.735}, "sites": [["Fr", "2a", 0.25, 0.25, 0], ["Y", "2b", 0.25, 0.25, 0.5], ["S", "8m", 0.125, 0.875, 0.3158]], "relaxed_in": "r²SCAN+rVV10", "starting_structure": "a guess, made by putting other elements into another crystal's structure, with its cell estimated from like compounds, by learned potentials and a fit to DFT's volumes"}, "values": {"mean_charges_e": {"Fr": 0.82, "Y": 2.0, "S": -0.7}, "mean_basin_volumes_Å3": {"Fr": 40.4, "Y": 14.2, "S": 24.9}}, "ground_state": {"method": "r²SCAN+rVV10", "program": "our DFT code", "energy_above_hull_meV_per_atom": 0, "magnetic_order": "none"}, "run_times": {"this_property": ["Our DFT code, r²SCAN+rVV10 single point with Bader charges (12 atoms, 150 k-points): 40 s on 4 vCPUs (Intel Xeon)."]}}